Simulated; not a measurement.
{"formula": "Cu2SnO3", "space_group": "Imm2", "property": "lattice thermal conductivity", "of": {"temperature_K": 300}, "method": {"name": "harmonic phonons by finite displacements in r²SCAN", "program": "Our DFT code for the forces and phonopy 4.13 for the interpolation, with our own scripts for the force constants and sums", "known_error": "In our tests of r²SCAN, 11 of 136 crystals with a measured structure had an imaginary mode, and in 7 crystals whose lowest mode was at 20i to 73i cm⁻¹, VASP's lay within 9 cm⁻¹ of it."}, "notes": ["The electrons are smeared by 0.15 eV, which weakens any anomaly that comes from the Fermi surface.", "In a metal an imaginary mode can depend on the functional: in our test on a compound without moments, one of about 70i cm⁻¹ in r²SCAN was a real 75 in PBEsol.", "The k-points can move a metal's low modes far: in our tests a denser mesh raised one by half in one metal, and made a large imaginary one real in another.", "Wavevectors q are in the reciprocal axes of the conventional cell. After ≡ comes the shortest equivalent one.", "The values leave out spin–orbit coupling.", "The remaining notes are on the crystal's structure and ground state.", "r²SCAN puts Cu's and Ag's filled d levels too high, so such a compound's gap is typically 0.8 to 1.5 eV too narrow, and can close."], "caution": "Some of these results are doubtful; see the notes after them.", "structure": {"cell": {"a": 3.398, "b": 11.093, "c": 4.128}, "sites": [["Cu", "4d", 0, 0.2908, 0], ["Sn", "2a", 0, 0, 0.0141], ["O", "2b", 0, 0.5, 0.2587], ["O", "4d", 0, 0.1489, 0.2837]], "relaxed_in": "r²SCAN", "starting_structure": "a guess, made by putting other elements into a known structure and scaling its cell"}, "values": {"conductivity_W_per_m_K": null}, "ground_state": {"method": "r²SCAN", "program": "our DFT code", "energy_above_hull_meV_per_atom": 345, "magnetic_order": "none"}, "notes_on_the_results": {"notes": ["No conductivity was calculated, since the Boltzmann equation needs every phonon to be real.", "The imaginary modes weren't calculated again with more k-points, although too few can make one where the bands are steep.", "There are imaginary modes at 5 of the 5 wavevectors that were calculated. The lowest calculated mode is 63i cm⁻¹ at the zone-boundary point q = (0, 0, 1) ≡ (0, 1, 0). It has 83% of its kinetic energy on Cu and 11% on O, and moves the atoms mostly along a. Cu moves furthest. So the crystal, as calculated, would distort at 0 K, unless zero-point motion prevents it. Heat can make such a structure stable, which harmonic phonons can't show.", "The remaining notes are on the crystal's structure and ground state.", "The crystal's relaxation moved far from the starting structure.", "Another structure of this formula, one built by analogy in space group P6_322, lies 225 meV per atom below the crystal."]}, "run_times": {"this_property": ["Our DFT code, r²SCAN single point, 50 runs: from 15 s (6 atoms, 1,280 k-points) to 42 s (12 atoms, 640 k-points) on 16 vCPUs (AMD EPYC), summing to 24 min.", "phonopy, phonon spectrum and thermal properties from given force constants (6 atoms): 2 s on 4 vCPUs (AMD EPYC).", "phonopy, phonon density of states from given force constants (6 atoms): 2 s on 4 vCPUs (AMD EPYC).", "Together these used 6.5 vCPU-hours."]}}